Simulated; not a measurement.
{"subject": "Diffusion of Se along the Σ5 (310)[001] symmetric tilt boundary of Ag (fcc)", "series": ["Solutes and the host's own atoms diffusing along the Σ5 (310)[001] symmetric tilt boundary of Ag (fcc), in which the moving element changes", "Diffusion of Se along grain boundaries of Ag (fcc), in which the boundary changes", "Diffusion of Se along the Σ5 (310)[001] symmetric tilt boundary of metals, in which the host changes"], "method": "Plane-wave PAW r²SCAN, at a cutoff of 450 eV, with no spin–orbit coupling, zero-point energy, tunnelling or entropy. The periodic cell has 160 sites and one defect, 10.5 Å from its images. Its size is fixed, as are the atoms at its second boundary, 13.4 Å away. The perfect crystal's cell has 108 sites, and meshes that are about as dense. A learned potential proposed the defect's forms and the hops between them, some of several atoms at once, within about 4.5 Å of the boundary. An optimiser of ours then relaxed on r²SCAN's forces the forms that might be lowest, and the forms and saddles of the lowest routes, aiming at 0.03 eV/Å, on 4 k-points and with a Gaussian smearing of 0.25 eV. Those runs had no spin. It passed by those of the host's hops that the potential, corrected by the case's DFT results, put about 0.3 eV or more under their route's top. Each relaxed hop was traced from end to end, in steps that move no atom by more than about 1 Å, so a short one may have no points but its ends and its top. No frequencies were calculated. Each energy is a single point on 19 k-points, with a search for lower electronic states, extrapolated from a smearing of 0.15 eV. There the program solves a few k-points and interpolates to the rest, and the search's trials take a coarser mesh. The other methods are such single points on r²SCAN's deciding structures, on 19 k-points, scaled to their own volume of Ag: PBEsol (330 eV, lengths × 0.9869) and RPBE (330 eV, lengths × 1.0255). Lengths, charges and moments are r²SCAN's. A route is a chain of hops that carries Se on without end, at least partly along the named direction, and its migration barrier is its highest point over that defect's lowest form. A guest and its vacancy or extra atom travel together, within about half the cell's width, so routes on which they part are left out. Each activation energy counts from the lowest state in its own cell, so where the boundary binds the mover it can have a higher one than the crystal and still carry more. An activation energy adds the cost of forming that defect from the lowest state of Se in the same cell, with the host's atoms taken from or given to the perfect crystal.", "known_errors": "In random cases without a gap, a second search, twice as hard and on another potential, changed the easiest direction's value by 0.03 eV on average (2% of the mean value), and by over 0.1 eV in 4 of 32, and the other direction's by 0.02 eV on average (1% of the mean value), and by over 0.1 eV in 3 of 32. In tests, mostly of metals' grain boundaries, a new search in a cell of about twice the area changed the easiest direction's value by 0.15 eV on average (8% of the mean value), and by over 0.1 eV in 7 of 12, and the other direction's by 0.13 eV on average (6% of the mean value), and by over 0.1 eV in 3 of 11. One ordered boundary or interface at 0 K isn't a real one, which is more disordered and has many routes.", "lab_check": "This sort missed its lab check, of activation energies in metals. Differences between guests in one metal were off by 0.41 eV, or 148% of their measured size. Differences between metals' self-diffusion were off by 0.50 eV, or 54% of their measured size. Most guests' measurements are of the triple product, which includes segregation, and were compared with the route's top over the guest in the perfect crystal. The median of three of our higher-energy boundaries stood for a polycrystal. Each was taken in its easiest direction, though a real polycrystal needs the harder ones too.", "clean_boundary": {"method": "r²SCAN", "crystal": "fcc", "sigma": 5, "disorientation_deg": 36.87, "energy_J_m2": 0.552, "excess_volume_A": 0.39, "work_of_separation_J_m2": 1.64, "roomiest_hole_radius_A": 2.33, "roomiest_hole_radius_in_the_bulk_A": 2.05, "repeat_in_coincidence_cells": 1, "found_by": "A search of 2,665 trials on interatomic potentials, ranked by the learned PET-MAD, varied the grains' slide, the boundary's number of atoms and its repeat, at the crystal's composition. r²SCAN relaxed the lowest candidates, and this is the lowest of those that ended soundly, or the simplest that ties with it."}, "doubts": ["Some of these results are doubtful; see the notes after them."], "in_the_perfect_crystal": [{"defect": "Se on a site", "searched": {"PET-MAD": {"starts": 5, "forms": 1}, "r²SCAN": {"forms": 1}}, "forms": [{"form": "A", "Se": {"neighbours_A": {"Ag": [2.94, 2.94, 2.94, 2.94, 2.94, 2.94, 2.94, 2.94, 2.94, 2.95, 2.95, 2.95]}, "next_atom_beyond_those_A": 4.12, "Voronoi_volume_A3": 18.0, "from_the_nearest_Ag_site_A": 0.0, "Bader_charge_e": -0.52}, "over_the_lowest_form_eV": {"r²SCAN": 0.0}}], "lowest_form_over_the_lowest_state_of_Se_here_eV": {"r²SCAN": 0.0, "PBEsol": 0.0, "RPBE": 0.0}}, {"defect": "Se in place of Ag, with one Ag vacancy", "searched": {"PET-MAD": {"starts": 20, "forms": 6, "paths": 12}, "r²SCAN": {"forms": 1, "paths": 2, "further_tops_looked_at": 1}}, "forms": [{"form": "A", "Se": {"neighbours_A": {"Ag": [2.82, 2.82, 2.82, 2.82, 2.94, 2.94, 3.04, 3.05, 3.05, 3.05, 3.12]}, "next_atom_beyond_those_A": 3.94, "Voronoi_volume_A3": 19.6, "from_the_nearest_Ag_site_A": 0.22, "Bader_charge_e": -0.53}, "emptiest_Ag_site_before_it_was_emptied": {"neighbours_A": {"Ag": [2.9, 2.9, 2.9, 2.9, 2.9, 2.9, 2.9, 2.9, 2.9, 2.9, 2.9, 2.9]}, "next_atom_beyond_those_A": 4.11, "Voronoi_volume_A3": 17.3}, "nearest_atom_to_that_site_now_A": 2.68, "Se_to_that_A": 2.68, "over_the_lowest_form_eV": {"r²SCAN": 0.0}}], "lowest_form_over_the_lowest_state_of_Se_here_eV": {"r²SCAN": 0.6, "PBEsol": 0.76, "RPBE": 0.46}, "main_hops": [{"hop": 1, "between_forms": ["A", "A"], "atoms_that_move_A": [["Se", 2.45]], "Se_at_the_top": {"neighbours_A": {"Ag": [2.64, 2.65, 2.65, 2.65]}, "next_atom_beyond_those_A": 3.2, "Voronoi_volume_A3": 22.0, "Bader_charge_e": -0.53}, "top_over_its_two_ends_eV": {"r²SCAN": [0.28, 0.28]}, "top_over_the_lowest_form_eV": {"r²SCAN": 0.28}}, {"hop": 2, "between_forms": ["A", "A"], "atoms_that_move_A": [["Ag", 2.89]], "Ag_at_the_top": {"neighbours_A": {"Se": [2.62], "Ag": [2.66, 2.7, 2.7, 3.08, 3.09, 3.22, 3.22]}, "next_atom_beyond_those_A": 3.78, "Voronoi_volume_A3": 21.9, "Bader_charge_e": 0.1}, "top_over_its_two_ends_eV": {"r²SCAN": [0.61, 0.61]}, "top_over_the_lowest_form_eV": {"r²SCAN": 0.61}}], "lowest_route_in_any_direction": {"hops_in_a_repeat": 4, "repeat_A": 2.9, "highest_hop": 2, "migration_barrier_eV": {"r²SCAN": 0.61, "PBEsol": 0.71, "RPBE": 0.51}}}, {"defect": "Se as an interstitial, or on a site beside an interstitial Ag atom", "not_calculated": "The learned potential put this defect's forms, and any routes that it found, over 1 eV above another's."}], "at_the_boundary": [{"defect": "Se on a site", "searched": {"PET-MAD": {"starts": 24, "forms": 8}, "r²SCAN": {"forms": 2}}, "forms": [{"form": "A", "Se": {"height_A": 1.33, "neighbours_A": {"Ag": [2.6, 2.72, 2.79, 2.79, 2.9, 3.0, 3.01, 3.16, 3.16, 3.19]}, "next_atom_beyond_those_A": 3.93, "Voronoi_volume_A3": 19.3, "from_the_nearest_Ag_site_A": 0.15, "Bader_charge_e": -0.54}, "over_the_lowest_form_eV": {"r²SCAN": 0.0}}], "lowest_form_over_the_lowest_state_of_Se_here_eV": {"r²SCAN": 0.0, "PBEsol": 0.0, "RPBE": 0.0}}, {"defect": "Se in place of Ag, with one Ag vacancy", "searched": {"PET-MAD": {"starts": 173, "forms": 144, "paths": 261}, "r²SCAN": {"forms": 12, "paths": 9, "further_tops_looked_at": 8}}, "forms": [{"form": "A", "Se": {"height_A": 1.29, "neighbours_A": {"Ag": [2.7, 2.75, 2.76, 2.76, 2.78, 2.78]}, "next_atom_beyond_those_A": 3.63, "Voronoi_volume_A3": 22.0, "from_the_nearest_Ag_site_A": 1.35, "Bader_charge_e": -0.56}, "emptiest_Ag_site_before_it_was_emptied": {"height_A": 2.43, "neighbours_A": {"Ag": [2.77, 2.78, 2.89, 2.89, 2.9, 2.9, 2.92, 2.92, 2.93, 2.93, 3.27, 3.27]}, "next_atom_beyond_those_A": 4.09, "Voronoi_volume_A3": 17.9}, "nearest_atom_to_that_site_now_A": 1.66, "Se_to_that_A": 1.66, "over_the_lowest_form_eV": {"r²SCAN": 0.0}}, {"form": "B", "Se": {"height_A": 0.72, "neighbours_A": {"Ag": [2.77, 2.78, 2.8, 2.86, 3.07, 3.09, 3.29, 3.31, 3.42]}, "next_atom_beyond_those_A": 3.66, "Voronoi_volume_A3": 23.1, "from_the_nearest_Ag_site_A": 0.69, "Bader_charge_e": -0.56}, "emptiest_Ag_site_before_it_was_emptied": {"height_A": 1.32, "neighbours_A": {"Ag": [2.65, 2.78, 2.81, 2.81, 2.81, 2.9, 2.9, 2.91, 3.03, 3.03]}, "next_atom_beyond_those_A": 3.94, "Voronoi_volume_A3": 18.1}, "nearest_atom_to_that_site_now_A": 2.08, "Se_to_that_A": 2.08, "over_the_lowest_form_eV": {"r²SCAN": 0.08}}, {"form": "C", "Se": {"height_A": 1.44, "neighbours_A": {"Ag": [2.66, 2.67, 2.75, 2.77, 2.89, 2.98, 3.26]}, "next_atom_beyond_those_A": 3.51, "Voronoi_volume_A3": 21.8, "from_the_nearest_Ag_site_A": 0.87, "Bader_charge_e": -0.54}, "emptiest_Ag_site_before_it_was_emptied": {"height_A": 3.12, "neighbours_A": {"Ag": [2.81, 2.81, 2.87, 2.88, 2.88, 2.89, 2.89, 2.92, 2.94, 2.94, 2.95, 3.32]}, "next_atom_beyond_those_A": 4.07, "Voronoi_volume_A3": 17.6}, "nearest_atom_to_that_site_now_A": 2.12, "Se_to_that_A": 2.12, "over_the_lowest_form_eV": {"r²SCAN": 0.1}}, {"form": "D", "Se": {"height_A": 1.32, "neighbours_A": {"Ag": [2.57, 2.79, 2.81, 2.81, 2.82, 2.83, 2.84, 3.23, 3.25]}, "next_atom_beyond_those_A": 3.95, "Voronoi_volume_A3": 19.4, "from_the_nearest_Ag_site_A": 0.02, "Bader_charge_e": -0.55}, "emptiest_Ag_site_before_it_was_emptied": {"height_A": 0.0, "neighbours_A": {"Ag": [2.77, 2.77, 2.8, 2.8, 2.8, 2.8, 2.91, 2.91, 2.95, 2.95]}, "next_atom_beyond_those_A": 3.98, "Voronoi_volume_A3": 17.5}, "nearest_atom_to_that_site_now_A": 2.61, "Se_to_that_A": 2.9, "over_the_lowest_form_eV": {"r²SCAN": 0.13}}, {"form": "E", "Se": {"height_A": 1.31, "neighbours_A": {"Ag": [2.59, 2.67, 2.77, 2.78, 2.93, 3.04, 3.04, 3.11, 3.12, 3.2]}, "next_atom_beyond_those_A": 3.9, "Voronoi_volume_A3": 19.1, "from_the_nearest_Ag_site_A": 0.18, "Bader_charge_e": -0.54}, "emptiest_Ag_site_before_it_was_emptied": {"height_A": 0.0, "neighbours_A": {"Ag": [2.77, 2.77, 2.8, 2.8, 2.8, 2.8, 2.91, 2.91, 2.95, 2.95]}, "next_atom_beyond_those_A": 3.98, "Voronoi_volume_A3": 17.5}, "nearest_atom_to_that_site_now_A": 2.61, "Se_to_that_A": 3.94, "over_the_lowest_form_eV": {"r²SCAN": 0.31}}, {"form": "F", "Se": {"height_A": 0.02, "neighbours_A": {"Ag": [2.72, 2.74, 2.81, 2.82, 2.84, 2.84, 3.01, 3.04, 3.07, 3.07]}, "next_atom_beyond_those_A": 3.96, "Voronoi_volume_A3": 18.3, "from_the_nearest_Ag_site_A": 0.09, "Bader_charge_e": -0.56}, "emptiest_Ag_site_before_it_was_emptied": {"height_A": 1.32, "neighbours_A": {"Ag": [2.65, 2.78, 2.81, 2.81, 2.81, 2.9, 2.9, 2.91, 3.03, 3.03]}, "next_atom_beyond_those_A": 3.94, "Voronoi_volume_A3": 18.1}, "nearest_atom_to_that_site_now_A": 2.29, "Se_to_that_A": 4.03, "over_the_lowest_form_eV": {"r²SCAN": 0.34}}], "lowest_form_over_the_lowest_state_of_Se_here_eV": {"r²SCAN": 0.37, "PBEsol": 0.49, "RPBE": 0.28}, "main_hops": [{"hop": 1, "between_forms": ["one that isn't listed", "one that isn't listed"], "atoms_that_move_A": [["Se", 2.17]], "Se_at_the_top": {"height_A": 0.8, "neighbours_A": {"Ag": [2.58, 2.59, 2.61, 2.64]}, "next_atom_beyond_those_A": 3.06, "Voronoi_volume_A3": 20.6, "Bader_charge_e": -0.53}, "top_over_the_lowest_form_eV": {"r²SCAN": 0.42}}, {"hop": 2, "between_forms": ["C", "one that isn't listed"], "atoms_that_move_A": [["Ag", 2.39]], "Ag_at_the_top": {"height_A": 2.22, "neighbours_A": {"Ag": [2.66, 2.77, 2.82, 2.97, 3.08, 3.29], "Se": [2.71]}, "next_atom_beyond_those_A": 3.41, "Voronoi_volume_A3": 21.7, "Bader_charge_e": 0.09}, "top_over_the_lowest_form_eV": {"r²SCAN": 0.43}}, {"hop": 3, "between_forms": ["A", "C"], "atoms_that_move_A": [["Ag", 2.83], ["Se", 1.38]], "Se_at_the_top": {"height_A": 1.34, "neighbours_A": {"Ag": [2.59, 2.6, 2.71, 2.79, 2.82, 2.91, 3.03]}, "next_atom_beyond_those_A": 3.26, "Voronoi_volume_A3": 19.4, "Bader_charge_e": -0.54}, "top_over_its_two_ends_eV": {"r²SCAN": [0.45, 0.35]}, "top_over_the_lowest_form_eV": {"r²SCAN": 0.45}}, {"hop": 4, "between_forms": ["E", "F"], "atoms_that_move_A": [["Se", 3.86]], "Se_at_the_top": {"height_A": 0.46, "neighbours_A": {"Ag": [2.52, 2.55, 2.59, 2.59, 2.87]}, "next_atom_beyond_those_A": 3.41, "Voronoi_volume_A3": 21.4, "Bader_charge_e": -0.55}, "top_over_its_two_ends_eV": {"r²SCAN": [0.43, 0.4]}, "top_over_the_lowest_form_eV": {"r²SCAN": 0.74}}], "lowest_route_along_[001]": {"hops_in_a_repeat": 6, "repeat_A": {"[001]": 4.11, "[1-30]": 0.0}, "highest_hop": 3, "migration_barrier_eV": {"r²SCAN": 0.45, "PBEsol": 0.49, "RPBE": 0.34}}, "lowest_route_along_[1-30]": {"hops_in_a_repeat": 10, "repeat_A": {"[001]": 0.0, "[1-30]": 6.49}, "highest_hop": 4, "migration_barrier_eV": {"r²SCAN": 0.74, "PBEsol": 0.86, "RPBE": 0.54}}}, {"defect": "Se as an interstitial, or on a site beside an interstitial Ag atom", "searched": {"PET-MAD": {"starts": 135, "forms": 57, "paths": 824}, "r²SCAN": {"forms": 8, "paths": 8, "further_tops_looked_at": 26}}, "forms": [{"form": "A", "Se": {"height_A": 1.08, "neighbours_A": {"Ag": [2.64, 2.64, 2.69, 2.72, 2.75, 2.84]}, "next_atom_beyond_those_A": 3.29, "Voronoi_volume_A3": 19.3, "from_the_nearest_Ag_site_A": 0.79, "Bader_charge_e": -0.51}, "Ag_atom_farthest_off_a_site": {"height_A": 0.35, "neighbours_A": {"Ag": [2.65, 2.7, 2.73, 2.74, 2.81, 2.83, 2.89, 2.95, 3.01], "Se": [2.75]}, "next_atom_beyond_those_A": 3.68, "Voronoi_volume_A3": 16.7, "from_the_nearest_Ag_site_A": 2.15}, "Se_to_that_A": 2.75, "host_atoms_well_off_their_sites": 1, "over_the_lowest_form_eV": {"r²SCAN": 0.0}}, {"form": "B", "Se": {"height_A": 1.34, "neighbours_A": {"Ag": [2.62, 2.72, 2.78, 2.87, 2.89, 2.93, 2.96, 3.02, 3.21, 3.27]}, "next_atom_beyond_those_A": 3.86, "Voronoi_volume_A3": 19.4, "from_the_nearest_Ag_site_A": 0.1, "Bader_charge_e": -0.54}, "Ag_atom_farthest_off_a_site": {"height_A": 0.15, "neighbours_A": {"Ag": [2.65, 2.66, 2.7, 2.71, 2.71, 2.72, 2.74, 2.92, 2.95, 2.99, 3.41]}, "next_atom_beyond_those_A": 4.21, "Voronoi_volume_A3": 15.9, "from_the_nearest_Ag_site_A": 2.18}, "Se_to_that_A": 6.37, "host_atoms_well_off_their_sites": 1, "over_the_lowest_form_eV": {"r²SCAN": 0.08}}, {"form": "C", "Se": {"height_A": 1.39, "neighbours_A": {"Ag": [2.48, 2.6, 2.63, 2.65, 2.7, 2.94, 2.96, 3.08, 3.11, 3.24]}, "next_atom_beyond_those_A": 4.07, "Voronoi_volume_A3": 16.8, "from_the_nearest_Ag_site_A": 1.44, "Bader_charge_e": -0.49}, "host_atoms_well_off_their_sites": 1, "over_the_lowest_form_eV": {"r²SCAN": 0.5}}], "lowest_form_over_the_lowest_state_of_Se_here_eV": {"r²SCAN": 0.24, "PBEsol": 0.29, "RPBE": 0.24}, "main_hops": [{"hop": 1, "between_forms": ["A", "one that isn't listed"], "atoms_that_move_A": [["Ag", 1.96], ["Se", 1.87]], "Se_at_the_top": {"height_A": 0.62, "neighbours_A": {"Ag": [2.6, 2.66, 2.67, 2.69, 2.7, 2.8]}, "next_atom_beyond_those_A": 3.17, "Voronoi_volume_A3": 18.0, "Bader_charge_e": -0.51}, "top_over_the_lowest_form_eV": {"r²SCAN": 0.28}}, {"hop": 2, "between_forms": ["A", "A"], "atoms_that_move_A": [["Se", 2.55], ["Ag", 2.14], ["Ag", 2.14], ["Ag", 0.85], ["Ag", 0.85]], "Se_at_the_top": {"height_A": 1.34, "neighbours_A": {"Ag": [2.55, 2.59, 2.6, 2.78, 2.78, 3.01, 3.01]}, "next_atom_beyond_those_A": 3.29, "Voronoi_volume_A3": 18.4, "Bader_charge_e": -0.51}, "top_over_its_two_ends_eV": {"r²SCAN": [0.35, 0.35]}, "top_over_the_lowest_form_eV": {"r²SCAN": 0.35}}, {"hop": 3, "between_forms": ["C", "one that isn't listed"], "atoms_that_move_A": [["Ag", 1.68], ["Se", 1.29]], "Se_at_the_top": {"height_A": 1.45, "neighbours_A": {"Ag": [2.5, 2.62, 2.62, 2.65, 2.66, 2.95, 2.98, 3.09, 3.13, 3.15]}, "next_atom_beyond_those_A": 3.86, "Voronoi_volume_A3": 16.7, "Bader_charge_e": -0.5}, "top_over_the_lowest_form_eV": {"r²SCAN": 0.51}}, {"hop": 4, "between_forms": ["one that isn't listed", "one that isn't listed"], "atoms_that_move_A": [["Ag", 1.62], ["Se", 1.55], ["Ag", 1.39], ["Ag", 0.94]], "Se_at_the_top": {"height_A": 1.56, "neighbours_A": {"Ag": [2.72, 2.73, 2.74, 2.81, 2.86, 2.87, 3.02, 3.03, 3.21]}, "next_atom_beyond_those_A": 3.44, "Voronoi_volume_A3": 19.2, "Bader_charge_e": -0.5}, "top_over_the_lowest_form_eV": {"r²SCAN": 0.56}}, {"hop": 5, "between_forms": ["one that isn't listed", "one that isn't listed"], "atoms_that_move_A": [["Ag", 1.56], ["Ag", 1.53], ["Ag", 1.4], ["Se", 1.18], ["Ag", 0.87]], "Se_at_the_top": {"height_A": 0.68, "neighbours_A": {"Ag": [2.68, 2.7, 2.8, 2.81, 2.86, 2.89, 2.92, 2.93, 2.99, 3.21]}, "next_atom_beyond_those_A": 3.64, "Voronoi_volume_A3": 18.2, "Bader_charge_e": -0.51}, "top_over_the_lowest_form_eV": {"r²SCAN": 0.58}}, {"hop": 6, "between_forms": ["A", "C"], "atoms_that_move_A": [["Se", 2.26], ["Ag", 2.14]], "Se_at_the_top": {"height_A": 1.07, "neighbours_A": {"Ag": [2.49, 2.57, 2.66, 2.71, 2.77, 2.89]}, "next_atom_beyond_those_A": 3.26, "Voronoi_volume_A3": 18.6, "Bader_charge_e": -0.48}, "top_over_its_two_ends_eV": {"r²SCAN": [0.59, 0.09]}, "top_over_the_lowest_form_eV": {"r²SCAN": 0.59}}], "lowest_route_along_[001]": {"hops_in_a_repeat": 3, "repeat_A": {"[001]": 4.11, "[1-30]": 0.0}, "highest_hop": 2, "migration_barrier_eV": {"r²SCAN": 0.35, "PBEsol": 0.38, "RPBE": 0.28}}, "lowest_route_along_[1-30]": {"hops_in_a_repeat": 7, "repeat_A": {"[001]": 0.0, "[1-30]": 6.49}, "highest_hop": 6, "migration_barrier_eV": {"r²SCAN": 0.59, "PBEsol": 0.63, "RPBE": 0.51}}}], "result": {"in the perfect crystal": {"carried_in_r²SCAN_by": "Se in place of Ag, with one Ag vacancy", "activation_energy_eV": {"r²SCAN": 1.21, "PBEsol": 1.47, "RPBE": 0.97}}, "along [001]": {"carried_in_r²SCAN_by": "Se as an interstitial, or on a site beside an interstitial Ag atom", "activation_energy_eV": {"r²SCAN": 0.59, "PBEsol": 0.68, "RPBE": 0.52}}, "along [1-30]": {"carried_in_r²SCAN_by": "Se as an interstitial, or on a site beside an interstitial Ag atom", "activation_energy_eV": {"r²SCAN": 0.83, "PBEsol": 0.92, "RPBE": 0.75}}, "segregation_energy_eV_negative_if_bound": {"r²SCAN": -0.51, "PBEsol": -0.51, "RPBE": -0.43}, "easiest_top_over_the_lowest_state_in_the_perfect_crystal_eV": {"r²SCAN": 0.08, "PBEsol": 0.17, "RPBE": 0.09}, "easiest_direction_less_the_perfect_crystal_eV": {"r²SCAN": -0.62, "PBEsol": -0.8, "RPBE": -0.45}, "agreement": "The methods agree on the sign. In r²SCAN, PBEsol and RPBE the activation energy is lower along the boundary. They span 0.35 eV, or 44% of the largest.", "with_the_segregation_energy_counted": {"about": "That difference plus the segregation energy is the change in the activation energy of the flux of Se, while it's dilute and in equilibrium with the perfect crystal. A strongly bound one soon fills its sites, and then gains less.", "easiest_direction_less_the_perfect_crystal_eV": {"r²SCAN": -1.13, "PBEsol": -1.31, "RPBE": -0.87}, "agreement": "The methods agree on the sign. In r²SCAN, PBEsol and RPBE that flux has a lower activation energy along the boundary. They span 0.44 eV, or 34% of the largest."}, "log10_rates": {"about": "The common logarithm of (kT/h) exp(−E/kT), per second, with that activation energy as E. The prefactor is assumed, and entropies and correlation are left out, so it may be off by a few powers of ten.", "at_100_C": {"easiest direction": {"r²SCAN": 4.9, "PBEsol": 3.7, "RPBE": 5.9, "spread": 2.2}, "perfect crystal": {"r²SCAN": -3.5, "PBEsol": -7.0, "RPBE": -0.2, "spread": 6.8}}, "at_400_C": {"easiest direction": {"r²SCAN": 8.7, "PBEsol": 8.1, "RPBE": 9.3, "spread": 1.2}, "perfect crystal": {"r²SCAN": 4.1, "PBEsol": 2.1, "RPBE": 5.9, "spread": 3.8}}}}, "structures": {"of": "Se as an interstitial, or on a site beside an interstitial Ag atom, at the boundary, relaxed in r²SCAN", "cell_A": [[8.2101, 6.4907, 0.0], [-8.2101, 6.4907, 0.0], [0.0, 0.0, 26.7494]], "boundary_at_z_A": 13.37, "symbols": "Ag Ag Ag Ag Ag Ag Ag Ag Ag Ag Ag Ag Ag Ag Ag Ag Ag Ag Ag Ag Ag Ag Ag Ag Ag Ag Ag Ag Ag Ag Ag Ag Ag Ag Ag Ag Ag Ag Ag Ag Ag Ag Ag Ag Ag Ag Ag Ag Ag Ag Ag Ag Ag Ag Ag Ag Ag Ag Ag Ag Ag Ag Ag Ag Ag Ag Ag Ag Ag Ag Ag Ag Ag Ag Ag Ag Ag Ag Ag Ag Ag Ag Ag Ag Ag Ag Ag Ag Ag Ag Ag Ag Ag Ag Ag Ag Ag Ag Ag Ag Ag Ag Ag Ag Ag Ag Ag Ag Ag Ag Ag Ag Ag Ag Ag Ag Ag Ag Ag Ag Ag Ag Ag Ag Ag Ag Ag Ag Ag Ag Ag Ag Ag Ag Ag Ag Ag Ag Ag Ag Ag Ag Ag Ag Ag Ag Ag Ag Ag Ag Ag Ag Ag Ag Ag Ag Ag Ag Ag Ag Se", "lowest_form_A": [[-3.08, 10.75, 0.0], [-1.03, 8.63, 0.0], [-3.08, 6.84, 1.32], [-1.03, 11.35, 1.8], [-1.03, 11.35, 24.95], [-3.08, 6.84, 25.42], [1.03, 4.26, 0.0], [3.08, 2.14, 0.0], [1.03, 0.36, 1.32], [3.08, 4.86, 1.8], [3.08, 4.86, 24.95], [1.03, 0.36, 25.42], [1.03, 10.75, 0.0], [3.08, 8.63, 0.0], [1.03, 6.84, 1.32], [3.08, 11.35, 1.8], [3.08, 11.35, 24.95], [1.03, 6.84, 25.42], [5.13, 10.75, 0.0], [7.18, 8.63, 0.0], [5.13, 6.84, 1.32], [7.18, 11.35, 1.8], [7.18, 11.35, 24.95], [5.13, 6.84, 25.42], [-3.08, 9.41, 2.42], [-1.03, 7.51, 3.1], [-3.09, 12.0, 3.77], [-1.04, 10.08, 4.4], [-3.09, 8.13, 5.03], [-1.05, 12.68, 5.69], [-3.1, 10.73, 6.35], [-1.06, 8.79, 6.99], [-3.1, 6.84, 7.64], [-1.09, 11.39, 8.3], [-3.11, 9.46, 8.98], [-1.08, 7.53, 9.59], [-3.15, 12.09, 10.28], [-1.13, 10.09, 10.94], [-3.1, 8.13, 11.61], [-2.91, 12.97, 13.03], [-1.0, 8.61, 13.41], [-3.12, 10.42, 13.87], [-0.91, 12.55, 14.86], [-3.07, 7.96, 15.23], [-0.98, 9.94, 15.89], [-3.05, 11.88, 16.54], [-1.0, 7.38, 17.19], [-3.06, 9.32, 17.83], [-1.01, 11.28, 18.47], [-3.06, 6.75, 19.13], [-1.01, 8.7, 19.77], [-3.06, 10.65, 20.41], [-1.02, 12.61, 21.06], [-3.07, 8.08, 21.72], [-1.02, 10.03, 22.36], [-3.07, 11.96, 22.98], [-1.02, 7.48, 23.64], [-3.07, 9.39, 24.34], [1.02, 2.92, 2.41], [3.08, 1.02, 3.1], [1.03, 5.5, 3.78], [3.07, 3.58, 4.4], [1.03, 1.65, 5.02], [3.07, 6.18, 5.7], [1.02, 4.24, 6.36], [3.08, 2.3, 6.99], [1.01, 0.37, 7.58], [3.08, 4.89, 8.31], [1.03, 2.93, 8.93], [3.09, 1.02, 9.57], [0.98, 5.54, 10.11], [3.06, 3.58, 10.96], [0.99, 1.69, 11.55], [2.79, 6.1, 12.03], [3.01, 2.15, 13.4], [0.98, 4.24, 13.45], [3.08, 6.0, 14.72], [1.01, 1.6, 15.23], [3.07, 3.46, 15.89], [1.04, 5.41, 16.53], [3.08, 0.91, 17.21], [1.04, 2.85, 17.86], [3.1, 4.8, 18.47], [1.05, 0.26, 19.16], [3.1, 2.22, 19.78], [1.04, 4.17, 20.42], [3.09, 6.12, 21.06], [1.04, 1.59, 21.73], [3.09, 3.54, 22.36], [1.03, 5.47, 22.98], [3.08, 0.99, 23.64], [1.03, 2.9, 24.34], [1.02, 9.41, 2.41], [3.07, 7.51, 3.11], [1.01, 12.0, 3.77], [3.06, 10.08, 4.39], [1.01, 8.14, 5.03], [3.07, 12.68, 5.68], [1.0, 10.73, 6.35], [3.05, 8.79, 6.96], [1.0, 6.86, 7.6], [3.07, 11.39, 8.27], [0.97, 9.44, 8.92], [3.04, 7.55, 9.57], [1.04, 12.07, 10.05], [2.93, 10.15, 10.93], [0.98, 8.2, 11.55], [3.05, 12.65, 12.05], [3.2, 8.61, 13.36], [1.21, 10.56, 13.7], [3.08, 12.55, 14.73], [1.08, 8.0, 15.18], [3.11, 9.97, 15.84], [1.09, 11.89, 16.6], [3.09, 7.39, 17.2], [1.05, 9.32, 17.83], [3.11, 11.28, 18.49], [1.04, 6.75, 19.13], [3.09, 8.7, 19.79], [1.04, 10.65, 20.41], [3.09, 12.61, 21.07], [1.03, 8.08, 21.73], [3.08, 10.03, 22.36], [1.03, 11.96, 22.98], [3.08, 7.48, 23.64], [1.03, 9.39, 24.34], [5.12, 9.41, 2.42], [7.18, 7.51, 3.1], [5.12, 12.0, 3.76], [7.18, 10.08, 4.39], [5.12, 8.13, 5.03], [7.17, 12.68, 5.68], [5.11, 10.75, 6.3], [7.19, 8.79, 6.96], [5.11, 6.84, 7.64], [7.15, 11.4, 8.26], [5.11, 9.49, 8.81], [7.14, 7.54, 9.57], [5.12, 11.96, 10.27], [7.27, 10.14, 10.9], [5.1, 8.5, 11.32], [7.24, 12.64, 12.04], [7.09, 8.8, 13.38], [5.08, 10.9, 13.29], [7.2, 12.5, 14.71], [5.17, 8.07, 15.34], [7.2, 9.99, 15.88], [5.15, 11.88, 16.54], [7.22, 7.42, 17.25], [5.14, 9.35, 17.86], [7.2, 11.29, 18.48], [5.14, 6.75, 19.13], [7.19, 8.71, 19.8], [5.15, 10.66, 20.43], [7.19, 12.62, 21.06], [5.14, 8.08, 21.73], [7.19, 10.04, 22.37], [5.14, 11.96, 22.99], [7.19, 7.48, 23.64], [5.14, 9.39, 24.34], [-0.35, -0.7, 12.29]], "top_of_the_easiest_route_A": [[-3.08, 10.75, 0.0], [-1.03, 8.63, 0.0], [-3.08, 6.84, 1.32], [-1.03, 11.35, 1.8], [-1.03, 11.35, 24.95], [-3.08, 6.84, 25.42], [1.03, 4.26, 0.0], [3.08, 2.14, 0.0], [1.03, 0.36, 1.32], [3.08, 4.86, 1.8], [3.08, 4.86, 24.95], [1.03, 0.36, 25.42], [1.03, 10.75, 0.0], [3.08, 8.63, 0.0], [1.03, 6.84, 1.32], [3.08, 11.35, 1.8], [3.08, 11.35, 24.95], [1.03, 6.84, 25.42], [5.13, 10.75, 0.0], [7.18, 8.63, 0.0], [5.13, 6.84, 1.32], [7.18, 11.35, 1.8], [7.18, 11.35, 24.95], [5.13, 6.84, 25.42], [-3.08, 9.39, 2.41], [-1.03, 7.47, 3.11], [-3.08, 11.94, 3.76], [-1.03, 10.01, 4.4], [-3.08, 8.05, 5.03], [-1.03, 12.59, 5.67], [-3.08, 10.62, 6.33], [-1.03, 8.65, 6.99], [-3.11, 6.69, 7.62], [-1.03, 11.23, 8.23], [-3.13, 9.25, 8.9], [-1.03, 7.23, 9.51], [-3.05, 11.88, 10.14], [-1.03, 9.62, 10.7], [-3.17, 7.96, 11.63], [-2.52, 13.03, 13.75], [-1.03, 8.63, 13.32], [-3.34, 10.42, 13.4], [0.48, 13.04, 13.74], [-3.08, 8.14, 15.16], [-1.03, 10.19, 15.69], [-2.98, 12.12, 16.45], [-1.02, 7.54, 17.14], [-3.02, 9.49, 17.77], [-1.03, 11.43, 18.41], [-3.08, 6.89, 19.11], [-1.02, 8.82, 19.75], [-3.06, 10.76, 20.39], [-1.03, 12.71, 21.03], [-3.08, 8.15, 21.72], [-1.03, 10.09, 22.35], [-3.07, 12.02, 22.96], [-1.03, 7.52, 23.66], [-3.08, 9.41, 24.33], [1.03, 2.9, 2.41], [3.08, 0.98, 3.11], [1.02, 5.46, 3.77], [3.08, 3.52, 4.38], [1.03, 1.57, 5.01], [3.09, 6.09, 5.68], [1.04, 4.14, 6.32], [3.07, 2.18, 6.96], [1.01, 0.24, 7.6], [3.1, 4.76, 8.29], [1.03, 2.84, 8.89], [3.03, 0.88, 9.57], [1.08, 5.38, 10.26], [3.1, 3.46, 10.92], [0.92, 1.62, 11.44], [3.2, 6.02, 12.05], [2.84, 2.09, 13.37], [1.08, 4.45, 13.36], [3.07, 6.16, 14.75], [1.03, 2.0, 15.43], [3.21, 3.66, 15.83], [1.05, 5.55, 16.53], [3.09, 1.08, 17.2], [1.06, 3.05, 17.94], [3.13, 4.95, 18.43], [1.01, 0.4, 19.1], [3.11, 2.34, 19.77], [1.05, 4.3, 20.44], [3.1, 6.22, 21.04], [1.03, 1.67, 21.71], [3.09, 3.61, 22.36], [1.04, 5.53, 22.98], [3.08, 1.03, 23.64], [1.03, 2.92, 24.33], [1.02, 9.39, 2.41], [3.08, 7.47, 3.11], [1.02, 11.94, 3.76], [3.07, 10.01, 4.38], [1.02, 8.05, 5.03], [3.07, 12.58, 5.68], [1.03, 10.62, 6.33], [3.08, 8.67, 6.96], [1.05, 6.69, 7.62], [3.06, 11.25, 8.29], [1.07, 9.25, 8.9], [3.12, 7.37, 9.57], [0.99, 11.88, 10.15], [3.05, 9.95, 10.92], [1.11, 7.95, 11.63], [2.95, 12.51, 12.06], [3.31, 8.58, 13.37], [1.28, 10.42, 13.39], [3.09, 12.67, 14.75], [1.02, 8.13, 15.15], [2.95, 10.15, 15.82], [0.92, 12.13, 16.45], [3.06, 7.57, 17.19], [0.97, 9.5, 17.76], [3.02, 11.44, 18.43], [1.03, 6.88, 19.11], [3.04, 8.83, 19.77], [1.01, 10.76, 20.39], [3.06, 12.71, 21.04], [1.02, 8.15, 21.72], [3.06, 10.1, 22.35], [1.02, 12.02, 22.97], [3.08, 7.52, 23.64], [1.03, 9.42, 24.33], [5.13, 9.39, 2.41], [7.18, 7.48, 3.1], [5.13, 11.94, 3.77], [7.18, 10.02, 4.39], [5.13, 8.06, 5.01], [7.18, 12.59, 5.69], [5.11, 10.63, 6.33], [7.18, 8.68, 6.94], [5.14, 6.73, 7.6], [7.18, 11.24, 8.25], [5.12, 9.33, 8.9], [7.18, 7.4, 9.51], [5.07, 11.87, 10.26], [7.18, 10.04, 10.85], [5.23, 8.11, 11.44], [7.17, 12.54, 12.03], [7.18, 9.01, 13.44], [5.06, 10.94, 13.4], [7.18, 12.64, 14.69], [5.12, 8.48, 15.43], [7.18, 10.22, 15.97], [5.11, 12.04, 16.54], [7.18, 7.58, 17.17], [5.09, 9.54, 17.94], [7.18, 11.46, 18.51], [5.14, 6.89, 19.1], [7.18, 8.84, 19.78], [5.11, 10.79, 20.44], [7.18, 12.72, 21.08], [5.13, 8.17, 21.7], [7.18, 10.1, 22.36], [5.12, 12.02, 22.99], [7.18, 7.52, 23.64], [5.13, 9.41, 24.33], [-1.03, -1.19, 12.04]]}, "notes_on_the_results": {"doubts": ["For Se as an interstitial, or on a site beside an interstitial Ag atom, at the boundary: its highest hop along [001] moves 5 atoms at once, by 8.5 Å in all, in a cell only 10.5 Å wide, so its barrier may depend on that width."]}, "run_times": ["search for forms and paths on the learned potential PET-MAD, 21 runs (107 to 161 atoms): 2 to 1,225 s each on 8 vCPUs (AMD EPYC, Intel Xeon).", "search for forms and paths on the learned potential PET-MAD, 2 runs (159 to 161 atoms): 2,333 to 9,628 s each on 16 vCPUs (AMD EPYC).", "r²SCAN relaxations of forms, paths and saddles in the DFT code, 52 runs (159 to 161 atoms): 130 to 3,570 s each on 16 vCPUs (AMD EPYC, Intel Xeon).", "r²SCAN single point, with a search for lower electronic states, in the DFT code, 22 runs (108 to 161 atoms): 45 to 64 s each on one H200.", "PBEsol stresses of the perfect crystal, for its lattice, in the DFT code (1 atoms): 7 s on 16 vCPUs (AMD EPYC).", "PBEsol single point, with a search for lower electronic states, in the DFT code, 11 runs (108 to 161 atoms): 24 to 33 s each on one H200.", "RPBE stresses of the perfect crystal, for its lattice, in the DFT code (1 atoms): 5 s on 16 vCPUs (AMD EPYC).", "RPBE single point, with a search for lower electronic states, in the DFT code, 11 runs (108 to 161 atoms): 12 to 32 s each on one H200.", "r²SCAN relaxations of forms, paths and saddles in the DFT code, 4 runs (107 to 108 atoms): 142 to 296 s each on 8 vCPUs (AMD EPYC).", "r²SCAN single point, with a search for lower electronic states, in the DFT code, 4 runs (107 to 108 atoms): 142 to 186 s each on 16 vCPUs (AMD EPYC).", "PBEsol single point, with a search for lower electronic states, in the DFT code, 3 runs (107 to 108 atoms): 62 to 71 s each on 16 vCPUs (AMD EPYC).", "RPBE single point, with a search for lower electronic states, in the DFT code, 3 runs (107 to 108 atoms): 65 to 94 s each on 16 vCPUs (AMD EPYC)."]}